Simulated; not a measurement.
{"formula": "Hf2Mn5B4", "space_group": "Fmmm", "property": "altermagnetism and spin splitting", "method": {"name": "r²SCAN", "program": "dft", "known_error": "Its classing of a given order agreed with a second analysis for all 137 antiferromagnets in our tests, so it is as sure as the calculated order and structure."}, "notes": ["The values leave out spin–orbit coupling.", "The remaining notes are on the crystal's structure and ground state.", "r²SCAN can give a metal moments that are too large, or that the real one lacks, and can choose the wrong order."], "caution": "The crystal's structure or ground state is in some doubt; see the notes after the results.", "values": {"is_altermagnet": false, "largest_spin_moment_within_a_sphere_μB": 2.97}, "structure": {"cell": {"a": 4.797, "b": 9.144, "c": 11.309}, "sites": [["Hf", "8i", 0, 0, 0.3582], ["Mn", "4a", 0, 0, 0], ["Mn", "8e", 0.25, 0.25, 0], ["Mn", "8f", 0.25, 0.25, 0.25], ["B", "16m", 0, 0.1162, 0.1461]], "relaxed_in": "r²SCAN", "starting_structure": "a guess, made by putting other elements into a known structure and scaling its cell"}, "ground_state": {"method": "r²SCAN", "program": "dft", "energy_above_hull_meV_per_atom": 227, "magnetic_order": "antiferromagnetic"}, "notes_on_the_results": {"notes": ["In the calculated order, spins are opposed in all of the Mn2–Mn2 pairs at 2.40 Å and in all of the Mn3–Mn3 pairs at 2.40 Å. An element's sites are numbered as they come in the structure. The real crystal's pattern can be another.", "It isn't an altermagnet, since a translation takes one spin's atoms to the other's, which makes the two spins' bands the same at every k-point. None of the orders that were searched is one.", "The remaining notes are on the crystal's structure and ground state.", "The crystal's relaxation moved far from the starting structure."]}}